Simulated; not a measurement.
{"material": "I4₁md NbAs(103) on Pnma YScO₃(100)", "family": "metals on semiconductors and insulators", "design": {"substrate": "YScO3", "film": "NbAs", "fit": 1}, "method": "One abrupt interface between two stoichiometric slabs in vacuum, at 0 K, with the film strained to the substrate. Indices are on the axes of each space group's standard setting. Each crystal was relaxed beforehand in r²SCAN+rVV10 in VASP. The learned potential PET-MAD ranked its faces and endings, and with D3 chose the arrangement, and but for magnetic metals and some other magnets set the film's thinning and inner displacements and each slab's far face, which DFT holds as they are. r²SCAN+rVV10 in our DFT code (PAW, 480 eV, dipole correction) relaxed up to 6 Å on each side of the interface, and the same atoms of each slab alone, for up to three pairs of endings. The values are those of the pair with the highest work of separation less the cost of its two cuts, which is the potential's less what the bare slabs gain in DFT. Band edges are those of the unstrained bulk crystals in HSE06, plus any spin–orbit shift from r²SCAN in VASP, lined up by the atoms' potentials in each slab's middle, and followed to the interface along any field there.", "check_against_measurements": {"summary": "The barriers were compared with published measurements on 249 pairs, whatever face was measured and with a pair's two barriers related by its measured gap, and were 0.45 eV off for electrons and 0.53 for holes (root mean square), with the largest misses on wide gaps. Their differences between two substrates under one metal beat predicting none, though for electrons only narrowly without the gaps of over 5 eV, but those between two metals on one substrate didn't: they were 0.44 eV off against 0.38, though 70% of those measured at 0.2 eV or more had the right sign. The works were compared with those of 62 pairs, mostly from liquid drops on ceramics or glass and then raised by 28% (the median by which the solid metals' calculated surface energies exceed their liquids' measured surface tensions), and were 0.76 J/m² too high on average, most of all on nitrides, SiC and diamond, and their differences were worse than predicting none (1.04 against 0.54 J/m²). The dipole is unchecked. Where two metals' barriers were calculated to differ by 0.65 eV or more, the measured difference was typically a third of that, so a ranking of metals is the calculation's, and may not hold in real contacts. The 25 electron barriers that were calculated at 0.6 eV or less, with 1.5 eV or more for holes, were 0.5 eV too low on average. About a fifth of the library was added after this comparison: most of its magnets, ordered alloys and semimetals, every crystal of over 24 atoms, and those with Pr, Nd or a noble gas. Eleven electron barriers with those metals, seven of them Cr's, were then 0.77 eV off, or 0.43 without Cr on BN, which was 2.2 eV too low. Three more were stopped unfinished.", "properties": {"electron barrier": {"bar": "missed, with an error in a change of substrate of 0.63 eV, against a bar of 0.40 and 1.31 for predicting no change", "least_change_taken_as_resolved": "0.65 eV"}, "hole barrier": {"bar": "missed, with an error in a change of substrate of 0.80 eV, against a bar of 0.40 and 1.71 for predicting no change", "least_change_taken_as_resolved": "0.8 eV"}}, "failed": {"a barrier's change between two metals on one substrate": "an error of 0.44 eV, against a bar of 0.40 and 0.38 for predicting no change", "work of separation": "an error in a change of 1.04 J/m², against a bar of 0.45 and 0.54 for predicting no change"}}, "known_limit": "Against measurements of liquid metals on crystals with a gap, this method's works of separation did worse than predicting no change. They are those of ideal, clean faces, and can be many times the measured ones, above all on diamond, SiC and nitrides.", "warnings": ["Nothing tests how far the two crystals would react in time, or whether this interface could be grown. Other faces, endings or oxygen contents can give very different values."], "substrate": {"formula": "YScO3", "space_group": "Pnma", "lattice_lengths_A": [5.715, 7.888, 5.417], "face": "(100)", "cells_in_the_ending": 1, "outer_planes_before_relaxing": "O₂, YO at 0.8 Å, Sc₂ at 1.1 Å, YO at 1.4 Å", "on_the_relaxed_bare_face": "each element's outermost atom lies at a depth of 0.0 Å for O, 0.7 Å for Y and 0.9 Å for Sc", "hse06_gap_eV": 6.3, "r2scan_rvv10_gap_without_spin_orbit_coupling_eV": 5.03, "spin_orbit_coupling_included": true, "bare_ionisation_energy_eV": 7.09, "bare_electron_affinity_eV": 0.79}, "film": {"formula": "NbAs", "space_group": "I4_1md", "lattice_lengths_A": [3.454, 3.454, 11.718], "face": "(103)", "cells_in_the_ending": 1, "outer_planes_before_relaxing": "As, NbAs at 0.7 Å, Nb at 1.3 Å, As at 2.6 Å", "on_the_relaxed_bare_face": "each element's outermost atom lies at a depth of 0.0 Å for As and 0.8 Å for Nb", "note": "The lattice lengths are the unstrained crystal's, and the bare levels the strained film's.", "bare_work_function_eV": 4.94}, "fit": "3 cells of NbAs(103) on 2 of YScO₃(100), with [33-1] along [01-1], in 85.5 Å² and 200 atoms; the film is strained by +4.6% and +0.9% in the plane and −1.8% along its normal", "values": {"electron_barrier_eV": 2.82, "hole_barrier_eV": 3.49, "work_of_separation_J_per_m2": 1.07, "shortest_distance_across_A": 2.01, "interface_dipole_eV": 1.33}, "standard_errors": {}, "definitions": {"electron_barrier_eV": "The substrate's conduction edge less the Fermi level.", "hole_barrier_eV": "The Fermi level less the substrate's valence edge.", "work_of_separation_J_per_m2": "The energy to part the interface into two relaxed slabs, with the film still strained.", "shortest_distance_across_A": "The shortest distance between an atom of the substrate and one of the film.", "interface_dipole_eV": "How far joining raises the film's levels against the substrate's, from where a common vacuum level puts them."}, "search": ["the learned potential PET-MAD, with D3's dispersion, relaxed 32 placings, and has a work of separation of 1.30 J/m² for this one", "YScO₃ ends, before relaxing and in one cell of its face, in O₂, YO at 0.8 Å, Sc₂ at 1.1 Å, YO at 1.4 Å", "NbAs ends, before relaxing and in one cell of its face, in As, NbAs at 0.7 Å, Nb at 1.3 Å, As at 2.6 Å"], "other_endings": [], "bonding": "shortest distance across 2.01 Å (Nb–O, the film's atom first); contacts within 1.17 times their covalent radii and 0.7 Å of both atoms' shortest: Nb–O 2.3 per nm² at 2.01–2.05 Å, As–Y 3.5 per nm² at 2.80–3.17 Å, As–Sc 2.3 per nm² at 3.20–3.34 Å, Nb–Sc 1.2 per nm² at 3.66 Å", "structure": {"cell_A": [[5.417, 7.888, 0.0], [-5.417, 7.888, 0.0], [0.0, 0.0, 44.8]], "symbols": "O O Y O Sc Sc O Y O O O O Y O Sc Sc O Y O O O O Y O Sc Sc O Y O O O O Y O Sc Sc O Y O O O O Y O Sc Sc O Y O O O O Y O Sc Sc O Y O O O O Y O Sc Sc O Y O O O O Y O Sc Sc O Y O O O O Y O Sc Sc O Y O O O O Y O Sc Sc O Y O O O O Y O Sc Sc O Y O O O O Y O Sc Sc O Y O O O O Y O Sc Sc O Y O O O O Y O Sc Sc O Y O O Nb Nb As As Nb Nb As As Nb Nb As As Nb Nb As As Nb Nb As As Nb Nb As As Nb Nb As As Nb Nb As As Nb Nb As As Nb Nb As As Nb Nb As As Nb Nb As As Nb Nb As As Nb Nb As As Nb Nb As As", "substrate_atoms": 140, "positions_from_the_learned_potential_A": [[-1.98, 11.7, 6.6], [-1.98, 8.03, 6.6], [2.8, 5.92, 7.27], [0.57, 1.97, 7.05], [5.25, 8.0, 7.46], [-0.17, 3.83, 7.46], [-0.51, 13.81, 7.61], [-2.76, 9.86, 7.61], [1.57, 4.49, 8.56], [1.57, 7.35, 8.55], [-1.02, 11.32, 9.2], [-1.02, 8.39, 9.2], [0.15, 5.92, 9.87], [-3.43, 9.86, 9.88], [-2.74, 7.91, 10.24], [2.67, 3.92, 10.24], [3.39, 5.92, 10.49], [-0.11, 9.86, 10.63], [1.04, 4.48, 11.39], [1.05, 7.35, 11.39], [-1.68, 11.3, 12.0], [-1.68, 8.42, 12.0], [2.61, 5.92, 12.73], [0.7, 1.97, 12.77], [0.0, 0.0, 13.1], [-0.0, 3.94, 13.1], [-0.7, 13.8, 13.42], [-2.61, 9.86, 13.46], [1.68, 4.48, 14.2], [1.68, 7.36, 14.2], [-1.03, 11.3, 14.85], [-1.03, 8.42, 14.85], [0.1, 5.92, 15.59], [-3.41, 9.86, 15.63], [-2.71, 7.89, 15.96], [-2.71, 11.83, 15.96], [3.41, 5.92, 16.28], [-0.1, 9.86, 16.32], [1.03, 4.48, 17.06], [1.03, 7.36, 17.06], [-1.68, 11.3, 17.71], [-1.68, 8.42, 17.71], [2.61, 5.92, 18.45], [0.7, 1.97, 18.49], [0.0, 0.0, 18.81], [-0.0, 3.94, 18.81], [-0.7, 13.8, 19.14], [-2.61, 9.86, 19.18], [1.68, 4.48, 19.91], [1.68, 7.36, 19.91], [-1.06, 11.3, 20.52], [-1.02, 8.4, 20.56], [0.11, 5.92, 21.29], [-3.38, 9.85, 21.37], [-2.68, 7.86, 21.66], [-2.7, 11.85, 21.66], [3.4, 5.91, 22.03], [-0.14, 9.9, 22.0], [0.93, 4.35, 22.63], [1.07, 7.3, 22.82], [-1.58, 11.25, 23.32], [-1.66, 8.42, 23.38], [2.74, 6.03, 24.27], [0.6, 1.94, 24.15], [-5.27, 7.82, 24.51], [0.15, 4.05, 24.46], [-0.57, 13.83, 24.76], [-2.73, 9.95, 24.7], [2.01, 4.18, 25.18], [1.61, 7.52, 25.68], [-1.98, 3.81, 6.6], [3.43, 8.03, 6.6], [-2.62, 5.92, 7.27], [0.57, 9.86, 7.05], [-0.17, 8.0, 7.46], [-0.17, 11.72, 7.46], [-0.51, 5.92, 7.61], [2.65, 9.86, 7.61], [1.57, 12.38, 8.56], [-3.84, 7.35, 8.55], [-1.02, 3.44, 9.2], [4.4, 8.39, 9.2], [0.15, 13.81, 9.87], [1.99, 9.86, 9.88], [2.67, 7.91, 10.24], [2.67, 11.81, 10.24], [-2.03, 5.92, 10.49], [-0.11, 1.97, 10.63], [1.04, 12.37, 11.39], [-4.37, 7.35, 11.39], [-1.68, 3.41, 12.0], [3.73, 8.42, 12.0], [-2.81, 5.92, 12.73], [0.7, 9.86, 12.77], [-0.0, 7.89, 13.1], [-0.0, 11.83, 13.1], [-0.7, 5.92, 13.42], [2.81, 9.86, 13.46], [1.68, 12.36, 14.2], [-3.73, 7.36, 14.2], [-1.03, 3.41, 14.85], [4.39, 8.42, 14.85], [0.1, 13.8, 15.59], [2.01, 9.86, 15.63], [2.71, 7.89, 15.96], [2.71, 11.83, 15.96], [-2.01, 5.92, 16.28], [-0.1, 1.97, 16.32], [1.03, 12.36, 17.06], [-4.39, 7.36, 17.06], [-1.68, 3.41, 17.71], [3.73, 8.42, 17.71], [-2.81, 5.92, 18.45], [0.7, 9.86, 18.49], [-0.0, 7.89, 18.81], [-0.0, 11.83, 18.81], [-0.7, 5.92, 19.14], [2.81, 9.86, 19.18], [1.68, 12.36, 19.91], [-3.73, 7.36, 19.91], [-1.07, 3.39, 20.5], [4.41, 8.38, 20.61], [0.1, 13.82, 21.3], [2.06, 9.84, 21.41], [2.73, 7.86, 21.67], [-2.7, 3.96, 21.63], [-2.01, 5.9, 21.99], [-0.09, 2.04, 21.99], [0.99, 12.31, 22.7], [-4.34, 7.32, 22.82], [-1.6, 3.42, 23.35], [3.75, 8.29, 23.55], [-2.73, 5.82, 24.2], [0.57, 9.81, 24.13], [-0.03, 7.8, 24.45], [0.06, 11.9, 24.49], [-0.65, 5.88, 24.75], [2.62, 9.95, 24.58], [1.86, 11.99, 25.27], [-3.33, 7.58, 25.56], [-0.85, 9.96, 37.94], [2.76, 6.43, 37.72], [-2.65, 11.85, 38.2], [-2.65, 8.19, 37.4], [-0.85, 12.1, 36.08], [-0.85, 8.8, 35.43], [2.76, 6.09, 35.28], [-2.65, 10.65, 34.74], [-0.85, 14.41, 33.43], [-0.85, 11.06, 32.84], [-0.85, 8.41, 32.79], [2.76, 5.02, 32.19], [-2.63, 8.82, 30.89], [-0.84, 13.34, 30.29], [-0.85, 10.71, 30.24], [-0.86, 7.34, 29.5], [-2.65, 11.1, 28.35], [-2.84, 7.73, 27.56], [-0.87, 13.04, 27.7], [-0.87, 9.51, 26.99], [2.76, 9.96, 37.94], [0.96, 14.32, 37.72], [0.96, 11.85, 38.2], [0.96, 8.19, 37.4], [-2.66, 4.21, 36.08], [2.76, 8.8, 35.43], [0.95, 13.98, 35.28], [0.96, 10.65, 34.74], [-2.66, 6.53, 33.43], [2.76, 11.06, 32.84], [2.76, 8.41, 32.79], [0.96, 12.91, 32.19], [0.93, 8.82, 30.89], [-2.63, 5.47, 30.3], [2.72, 10.71, 30.29], [2.7, 7.29, 29.71], [0.93, 11.13, 28.34], [1.12, 7.74, 27.63], [-2.65, 5.11, 27.73], [2.92, 9.64, 27.33], [0.96, 2.07, 37.94], [-0.85, 6.43, 37.72], [-0.85, 3.96, 38.2], [4.57, 8.19, 37.4], [0.96, 4.21, 36.08], [-4.46, 8.8, 35.43], [-0.85, 6.09, 35.28], [-0.85, 2.76, 34.74], [0.96, 6.53, 33.43], [0.96, 3.17, 32.84], [-4.46, 8.41, 32.79], [-0.85, 5.02, 32.19], [4.57, 8.82, 30.89], [0.92, 5.47, 30.3], [1.0, 2.82, 30.29], [-4.39, 7.3, 29.69], [-0.82, 3.34, 28.49], [4.58, 7.79, 28.05], [0.98, 5.11, 27.74], [0.78, 1.76, 27.22]], "relaxed_positions_A": [[-1.98, 11.7, 6.6], [-1.98, 8.03, 6.6], [2.8, 5.92, 7.27], [0.57, 1.97, 7.05], [5.25, 8.0, 7.46], [-0.17, 3.83, 7.46], [-0.51, 13.81, 7.61], [-2.76, 9.86, 7.61], [1.57, 4.49, 8.56], [1.57, 7.35, 8.55], [-1.02, 11.32, 9.2], [-1.02, 8.39, 9.2], [0.15, 5.92, 9.87], [-3.43, 9.86, 9.88], [-2.74, 7.91, 10.24], [2.67, 3.92, 10.24], [3.39, 5.92, 10.49], [-0.11, 9.86, 10.63], [1.04, 4.48, 11.39], [1.05, 7.35, 11.39], [-1.68, 11.3, 12.0], [-1.68, 8.42, 12.0], [2.61, 5.92, 12.73], [0.7, 1.97, 12.77], [0.0, 0.0, 13.1], [0.0, 3.94, 13.1], [-0.7, 13.8, 13.42], [-2.61, 9.86, 13.46], [1.68, 4.48, 14.2], [1.68, 7.36, 14.2], [-1.03, 11.3, 14.85], [-1.03, 8.42, 14.85], [0.1, 5.92, 15.59], [-3.41, 9.86, 15.63], [-2.71, 7.89, 15.96], [-2.71, 11.83, 15.96], [3.41, 5.92, 16.28], [-0.1, 9.86, 16.32], [1.03, 4.48, 17.06], [1.03, 7.36, 17.06], [-1.68, 11.3, 17.71], [-1.68, 8.42, 17.71], [2.61, 5.92, 18.45], [0.7, 1.97, 18.49], [0.0, 0.0, 18.81], [0.0, 3.94, 18.81], [-0.7, 13.8, 19.14], [-2.61, 9.86, 19.18], [1.68, 4.48, 19.91], [1.68, 7.36, 19.91], [-1.06, 11.3, 20.51], [-1.02, 8.4, 20.55], [0.1, 5.91, 21.29], [-3.39, 9.84, 21.36], [-2.69, 7.86, 21.67], [-2.7, 11.84, 21.67], [3.39, 5.9, 22.02], [-0.14, 9.89, 22.0], [0.93, 4.35, 22.63], [1.07, 7.31, 22.81], [-1.57, 11.25, 23.3], [-1.66, 8.43, 23.37], [2.73, 6.04, 24.27], [0.6, 1.94, 24.15], [-5.28, 7.82, 24.53], [0.16, 4.03, 24.48], [-0.57, 13.83, 24.71], [-2.73, 9.94, 24.7], [2.03, 4.17, 25.17], [1.59, 7.55, 25.68], [-1.98, 3.81, 6.6], [3.43, 8.03, 6.6], [-2.62, 5.92, 7.27], [0.57, 9.86, 7.05], [-0.17, 8.0, 7.46], [-0.17, 11.72, 7.46], [-0.51, 5.92, 7.61], [2.65, 9.86, 7.61], [1.57, 12.38, 8.56], [-3.84, 7.35, 8.55], [-1.02, 3.44, 9.2], [4.4, 8.39, 9.2], [0.15, 13.81, 9.87], [1.99, 9.86, 9.88], [2.67, 7.91, 10.24], [2.67, 11.81, 10.24], [-2.03, 5.92, 10.49], [-0.11, 1.97, 10.63], [1.04, 12.37, 11.39], [-4.37, 7.35, 11.39], [-1.68, 3.41, 12.0], [3.73, 8.42, 12.0], [-2.81, 5.92, 12.73], [0.7, 9.86, 12.77], [0.0, 7.89, 13.1], [0.0, 11.83, 13.1], [-0.7, 5.92, 13.42], [2.81, 9.86, 13.46], [1.68, 12.36, 14.2], [-3.73, 7.36, 14.2], [-1.03, 3.41, 14.85], [4.39, 8.42, 14.85], [0.1, 13.8, 15.59], [2.01, 9.86, 15.63], [2.71, 7.89, 15.96], [2.71, 11.83, 15.96], [-2.01, 5.92, 16.28], [-0.1, 1.97, 16.32], [1.03, 12.36, 17.06], [-4.39, 7.36, 17.06], [-1.68, 3.41, 17.71], [3.73, 8.42, 17.71], [-2.81, 5.92, 18.45], [0.7, 9.86, 18.49], [0.0, 7.89, 18.81], [0.0, 11.83, 18.81], [-0.7, 5.92, 19.14], [2.81, 9.86, 19.18], [1.68, 12.36, 19.91], [-3.73, 7.36, 19.91], [-1.07, 3.39, 20.51], [4.41, 8.38, 20.6], [0.1, 13.82, 21.32], [2.06, 9.84, 21.42], [2.73, 7.86, 21.67], [-2.7, 3.96, 21.64], [-2.01, 5.9, 21.99], [-0.09, 2.03, 22.01], [1.01, 12.31, 22.71], [-4.34, 7.32, 22.82], [-1.6, 3.42, 23.37], [3.76, 8.3, 23.54], [-2.75, 5.79, 24.21], [0.56, 9.81, 24.12], [-0.04, 7.79, 24.44], [0.05, 11.89, 24.48], [-0.66, 5.87, 24.71], [2.61, 9.94, 24.6], [1.84, 11.96, 25.29], [-3.3, 7.59, 25.58], [-0.82, 10.01, 37.97], [2.8, 6.49, 37.75], [-2.62, 11.9, 38.23], [-2.62, 8.24, 37.43], [-0.82, 12.16, 36.11], [-0.82, 8.85, 35.46], [2.79, 6.14, 35.31], [-2.62, 10.71, 34.77], [-0.82, 14.47, 33.46], [-0.82, 11.11, 32.87], [-0.82, 8.46, 32.82], [2.79, 5.07, 32.22], [-2.59, 8.87, 30.91], [-0.81, 13.38, 30.33], [-0.82, 10.75, 30.25], [-0.82, 7.37, 29.54], [-2.61, 11.14, 28.34], [-2.82, 7.72, 27.56], [-0.83, 13.07, 27.74], [-0.85, 9.49, 27.03], [2.79, 10.01, 37.97], [0.99, 14.38, 37.75], [0.99, 11.9, 38.23], [0.99, 8.24, 37.43], [-2.62, 4.27, 36.11], [2.79, 8.85, 35.46], [0.98, 14.03, 35.31], [0.99, 10.71, 34.77], [-2.62, 6.58, 33.46], [2.8, 11.11, 32.87], [2.79, 8.46, 32.82], [0.99, 12.96, 32.22], [0.96, 8.87, 30.9], [-2.6, 5.51, 30.33], [2.74, 10.75, 30.31], [2.74, 7.34, 29.75], [0.96, 11.16, 28.32], [1.15, 7.72, 27.63], [-2.6, 5.13, 27.76], [2.95, 9.63, 27.36], [0.99, 2.13, 37.97], [-0.82, 6.49, 37.75], [-0.82, 4.02, 38.23], [4.6, 8.24, 37.43], [0.99, 4.27, 36.11], [-4.43, 8.85, 35.46], [-0.82, 6.14, 35.31], [-0.82, 2.82, 34.77], [0.99, 6.58, 33.46], [0.99, 3.22, 32.87], [-4.43, 8.46, 32.82], [-0.82, 5.07, 32.22], [4.6, 8.88, 30.93], [0.96, 5.5, 30.34], [1.04, 2.86, 30.31], [-4.36, 7.36, 29.73], [-0.79, 3.36, 28.52], [4.61, 7.84, 28.07], [1.0, 5.13, 27.76], [0.8, 1.77, 27.23]], "largest_force_eV_per_A": 0.025}, "run_times": ["structure search with the learned potential PET-MAD and D3 (200 atoms): 487 s on 16 vCPUs (AMD EPYC).", "r²SCAN+rVV10 potentials and edges of a bulk crystal in our DFT code (20 atoms): 13 s on 16 vCPUs (AMD EPYC).", "HSE06 band edges of a bulk crystal in our DFT code (20 atoms): 14 s on 60 vCPUs (AMD EPYC).", "r²SCAN+rVV10 relaxation of a slab in our DFT code, 3 runs (60 to 200 atoms): 75 to 1,058 s each on 16 vCPUs (AMD EPYC, Intel Xeon).", "r²SCAN+rVV10 single point of a slab in our DFT code (200 atoms): 621 s on 60 vCPUs (Intel Xeon).", "r²SCAN+rVV10 single point of a slab in our DFT code, 2 runs (60 to 140 atoms): 33 to 108 s each on 16 vCPUs (AMD EPYC, Intel Xeon)."]}